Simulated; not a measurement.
{"capacitor": "A film of polar (Pca2₁) HfO₂ (001), 8 cation planes thick, at the polar bulk's lattice, between Co-ended CoSi₂(001) electrodes", "model": "It's a periodic stack at 0 K, which starts as one domain with abrupt, coherent interfaces, though the search may move their outermost anions. One slab of the electrode joins the film's top to the next image's bottom, which shorts the capacitor. The cell's area is 26.2 Å², each plane has 2 of the film's cations, and the electrodes are strained onto it. Unless a change is named, the film starts stoichiometric, with each face ending in half of a plane of O, one for each outermost cation. Polarisation is counted from the cubic fluorite's, with every O kept between its two planes of cations.", "method": "Plane-wave PAW DFT in VASP 6.6.1 at 520 eV, with 6 irreducible k-points, Gaussian smearing of 0.15 eV and no spin. For each face the learned potential PET-MAD proposed structures, from a basin-hopping search of the registry and the outermost atoms' places, at one orientation of the electrode. Where it found several low ones, they were ranked by three DFT steps each, in a film of 6 cation planes whose middle was held as in the bulk. The whole stack's atoms and its third cell vector were then relaxed in r²SCAN+rVV10, with PET-MAD proposing the steps. Every other method is a single point on that structure. A barrier is the distance from the Fermi level to the film's band edge, extrapolated to its outermost cations along the straight line of the electrostatic potential at its middle's atoms, whose slope is the field. In a polar (001) fluorite that line is fitted with a tail from each face, which falls to 31% a plane, so its field is the one that the middle would have without the faces' distortions. r²SCAN+rVV10's edges are those of a crystal that repeats the film's middle, on a Γ-centred mesh and without spin–orbit coupling. Each other method's edges are those, moved by its difference from r²SCAN+rVV10 in the bulk. r²SCAN+rVV10, PBEsol, LDA and RPBE, whose gaps are too small, are each self-consistent in the whole stack. The values with HSE06's edges keep r²SCAN+rVV10's potential and Fermi level in the stack. Here HSE06 is also self-consistent in the whole stack, electrode included, on a coarser mesh of 2 irreducible k-points. Its difference from r²SCAN+rVV10 on that mesh is added to r²SCAN+rVV10's values on the usual one. A hybrid isn't reliable in metals, so neither HSE06 value is a reference for the other. As a second code, Quantum ESPRESSO 7.5 repeats PBEsol on the same structure and k-points, with PseudoDojo's norm-conserving pseudopotentials at 84 Ry.", "known_errors": "These ideal interfaces miss our marks against measured ones, which are rough, oxidised and full of defects. Our 52 barriers with HSE06's edges are a mean of 0.6 eV (28%) off, counting three that we couldn't calculate as wholly wrong, and their changes between electrodes 0.47 eV (94%), with 71% of signs right. In GaN the Fermi level always came out too near the valence band, by up to 1.2 eV. In our own tests, HSE06 in the whole stack differed from its edges alone by a mean of 0.15 eV, and by up to 0.7 (25%). An electrode twice as thick moved two stacks' barriers by up to 0.07 eV (3%), and Quantum ESPRESSO matched VASP's PBEsol barriers to a mean of 0.01 eV (under 1%). Faces of nearly the same energy can have very different barriers, and the search can miss a lower one. Between HfO₂, Hf₀.₅Zr₀.₅O₂ and ZrO₂ on one electrode, beyond the usual shift between those films, 30% of the barriers differed by over 0.25 eV (14% of their mean), and the worst by 2.5 eV, which can reverse the change on switching. So such a difference may come from the face that was found, and not from the film or electrode.", "numerical_checks": "The relaxation took 6 DFT points, and left a largest force of 0.021 eV/Å. With the faces' tails fitted, r²SCAN+rVV10's voltage across the film, as the top's barrier less the bottom's, is 1.65 V, where a plain line gives 1.25. A single point with spin ended with no moment over 0.05 µB. A finer k-mesh moves PBEsol's barriers by up to 0.005 eV (0.1% of its gap), and the voltage across the film from 1.514 to 1.508 V (by 0%).", "doubts": ["The electrode is strained by up to 5.6%.", "Some of these results are doubtful; see the notes after them."], "the_film's_bulk": {"lattice": "stress-free", "atoms_in_its_cell": 12, "that_cell's_r²SCAN+rVV10_edges_A": [5.221, 5.012, 5.035], "angles_deg": [90.0, 90.0, 90.0], "gaps_eV": {"r²SCAN+rVV10": 4.95, "PBEsol": 4.36, "LDA": 4.28, "RPBE": 4.54, "TASK": 5.82, "HSE06": 6.12}, "the_polar_phase's_r²SCAN+rVV10_polarisation_across_the_film_uC_per_cm2": 54.8, "its_PBEsol_optical_permittivity": 5.0}, "the_electrodes": {"crystal": "fluorite-type CoSi₂", "face": "Co-ended CoSi₂(001)", "r²SCAN+rVV10_bulk_a_b_c_A": [5.307, 5.307, 5.307], "principal_strains_to_fit_the_film_percent": [-1.6, -5.6], "atomic_planes": 7, "atoms_in_its_first_plane": {"Co": 2}}, "outcome_polarised_upwards": "It stays polar, with 123% of the bulk's polarisation across its middle.", "barriers_at_the_bottom_and_top_eV": {"HSE06's edges on r²SCAN+rVV10's line-up": {"for_electrons": [2.19, 3.84], "for_holes": [4.01, 2.36]}, "r²SCAN+rVV10": {"for_electrons": [1.77, 3.42], "for_holes": [3.26, 1.61]}, "PBEsol": {"for_electrons": [1.56, 3.07], "for_holes": [2.9, 1.38]}, "LDA": {"for_electrons": [1.49, 2.99], "for_holes": [2.88, 1.38]}, "RPBE": {"for_electrons": [1.68, 3.23], "for_holes": [2.95, 1.4]}, "HSE06 in the whole stack": {"for_electrons": [2.22, 4.02], "for_holes": [3.99, 2.19]}, "PBEsol in Quantum ESPRESSO": {"for_electrons": [1.57, 3.12], "for_holes": [2.91, 1.36]}}, "upward_field_in_the_film_MV_per_cm": {"r²SCAN+rVV10": 9.5, "PBEsol": 8.7, "LDA": 8.7, "RPBE": 8.9, "HSE06 in the whole stack": 10.4, "PBEsol in Quantum ESPRESSO": 8.9}, "barriers_on_the_coarser_mesh_eV": {"r²SCAN+rVV10": {"for_electrons": [1.81, 3.65], "for_holes": [3.22, 1.38]}, "HSE06": {"for_electrons": [2.26, 4.25], "for_holes": [3.95, 1.96]}}, "notes_on_the_results": {"doubts": ["The coarser k-mesh moves r²SCAN+rVV10's barriers by up to 0.23 eV (5% of its gap), so HSE06's difference from it there may not carry over to the usual one."]}, "run_times": ["search for an interface's structure with the learned potential PET-MAD, 2 runs (44 atoms): 280 to 402 s each on 32 vCPUs (AMD EPYC, Intel Xeon).", "first relaxation of a capacitor with the learned potential PET-MAD, 5 runs (56 to 68 atoms): 10 to 42 s each on 8 vCPUs (AMD EPYC, Intel Xeon).", "PBEsol single points of a capacitor, and of a crystal that repeats its film's middle, in Quantum ESPRESSO (68 atoms): 1,133 s on 32 vCPUs (AMD EPYC)."]}